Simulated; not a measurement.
{"material": "C2/c Cu₆Sn₅(001) on Ibam SiS₂(110)", "family": "metals on semiconductors and insulators", "design": {"substrate": "SiS2", "film": "Cu6Sn5", "fit": 1}, "method": "One abrupt interface between two stoichiometric slabs in vacuum, at 0 K, with the film strained to the substrate. Indices are on the axes of each space group's standard setting. Each crystal was relaxed beforehand in r²SCAN+rVV10 in VASP. The learned potential PET-MAD ranked its faces and endings, and with D3 chose the arrangement, and but for magnetic metals and some other magnets set the film's thinning and inner displacements and each slab's far face, which DFT holds as they are. r²SCAN+rVV10 in our DFT code (PAW, 480 eV, dipole correction) relaxed up to 6 Å on each side of the interface, and the same atoms of each slab alone, for up to three pairs of endings. The values are those of the pair with the highest work of separation less the cost of its two cuts, which is the potential's less what the bare slabs gain in DFT. Band edges are those of the unstrained bulk crystals in HSE06, plus any spin–orbit shift from r²SCAN in VASP, lined up by the atoms' potentials in each slab's middle, and followed to the interface along any field there.", "check_against_measurements": {"summary": "The barriers were compared with published measurements on 249 pairs, whatever face was measured and with a pair's two barriers related by its measured gap, and were 0.45 eV off for electrons and 0.53 for holes (root mean square), with the largest misses on wide gaps. Their differences between two substrates under one metal beat predicting none, though for electrons only narrowly without the gaps of over 5 eV, but those between two metals on one substrate didn't: they were 0.44 eV off against 0.38, though 70% of those measured at 0.2 eV or more had the right sign. The works were compared with those of 62 pairs, mostly from liquid drops on ceramics or glass and then raised by 28% (the median by which the solid metals' calculated surface energies exceed their liquids' measured surface tensions), and were 0.76 J/m² too high on average, most of all on nitrides, SiC and diamond, and their differences were worse than predicting none (1.04 against 0.54 J/m²). The dipole is unchecked. Where two metals' barriers were calculated to differ by 0.65 eV or more, the measured difference was typically a third of that, so a ranking of metals is the calculation's, and may not hold in real contacts. The 25 electron barriers that were calculated at 0.6 eV or less, with 1.5 eV or more for holes, were 0.5 eV too low on average. About a fifth of the library was added after this comparison: most of its magnets, ordered alloys and semimetals, every crystal of over 24 atoms, and those with Pr, Nd or a noble gas. Eleven electron barriers with those metals, seven of them Cr's, were then 0.77 eV off, or 0.43 without Cr on BN, which was 2.2 eV too low. Three more were stopped unfinished.", "properties": {"electron barrier": {"bar": "missed, with an error in a change of substrate of 0.63 eV, against a bar of 0.40 and 1.31 for predicting no change", "least_change_taken_as_resolved": "0.65 eV"}, "hole barrier": {"bar": "missed, with an error in a change of substrate of 0.80 eV, against a bar of 0.40 and 1.71 for predicting no change", "least_change_taken_as_resolved": "0.8 eV"}}, "failed": {"a barrier's change between two metals on one substrate": "an error of 0.44 eV, against a bar of 0.40 and 0.38 for predicting no change", "work of separation": "an error in a change of 1.04 J/m², against a bar of 0.45 and 0.54 for predicting no change"}}, "known_limit": "Against measurements of liquid metals on crystals with a gap, this method's works of separation did worse than predicting no change. They are those of ideal, clean faces, and can be many times the measured ones, above all on diamond, SiC and nitrides. Our DFT code often warns that a k-mesh, which is shifted off Γ, lacks the crystal's symmetry. For 107 bulk crystals with that warning, the HSE06 gaps were within 0.1 eV of VASP's. Its effect on the slabs is untested.", "warnings": ["Nothing tests how far the two crystals would react in time, or whether this interface could be grown. Other faces, endings or oxygen contents can give very different values."], "substrate": {"formula": "SiS2", "space_group": "Ibam", "lattice_lengths_A": [5.58, 9.494, 5.525], "face": "(110)", "cells_in_the_ending": 1, "outer_planes_before_relaxing": "S, S at 1.1 Å, Si₂ at 1.6 Å, S at 2.0 Å", "on_the_relaxed_bare_face": "each element's outermost atom lies at a depth of 0.0 Å for S and 1.6 Å for Si", "hse06_gap_eV": 3.88, "r2scan_rvv10_gap_without_spin_orbit_coupling_eV": 3.13, "spin_orbit_coupling_included": false, "bare_ionisation_energy_eV": 6.87, "bare_electron_affinity_eV": 2.99}, "film": {"formula": "Cu6Sn5", "space_group": "C2/c", "lattice_lengths_A": [10.944, 7.237, 9.824], "face": "(001)", "cells_in_the_ending": 1, "outer_planes_before_relaxing": "Cu, Sn at 0.3 Å, Cu at 0.9 Å, CuSn at 1.4 Å", "on_the_relaxed_bare_face": "each element's outermost atom lies at a depth of 0.0 Å for Sn and 0.1 Å for Cu", "note": "The lattice lengths are the unstrained crystal's, and the bare levels the strained film's.", "bare_work_function_eV": 4.5}, "fit": "3 cells of Cu₆Sn₅(001) on 4 of SiS₂(110), with [100] along [001], in 121.7 Å² and 195 atoms; the film is strained by +1.4% and +1.0% in the plane and −1.1% along its normal", "values": {"electron_barrier_eV": 0.85, "hole_barrier_eV": 3.03, "work_of_separation_J_per_m2": 0.26, "shortest_distance_across_A": 2.35, "interface_dipole_eV": 0.66}, "standard_errors": {"work_of_separation_J_per_m2": 0.01, "electron_barrier_eV": 0.04, "hole_barrier_eV": 0.04, "interface_dipole_eV": 0.01, "shortest_distance_across_A": 0.06}, "definitions": {"electron_barrier_eV": "The substrate's conduction edge less the Fermi level.", "hole_barrier_eV": "The Fermi level less the substrate's valence edge.", "work_of_separation_J_per_m2": "The energy to part the interface into two relaxed slabs, with the film still strained.", "shortest_distance_across_A": "The shortest distance between an atom of the substrate and one of the film.", "interface_dipole_eV": "How far joining raises the film's levels against the substrate's, from where a common vacuum level puts them.", "standard_errors": "Rough allowances for tied endings, a field in a slab, charge in r²SCAN's bands or a semimetal's gap on the k-mesh. They aren't statistical, and leave out the method's own error."}, "search": ["the learned potential PET-MAD, with D3's dispersion, relaxed 48 placings of 3 pairs of endings, and has a work of separation of 0.40 J/m² for this one", "SiS₂ ends, before relaxing and in one cell of its face, in S, S at 1.1 Å, Si₂ at 1.6 Å, S at 2.0 Å", "Cu₆Sn₅ ends, before relaxing and in one cell of its face, in Cu, Sn at 0.3 Å, Cu at 0.9 Å, CuSn at 1.4 Å"], "other_endings": ["in the same DFT with Cu₆Sn₅ ending in Cu, CuSn at 0.9 Å, Sn at 1.3 Å, Cu at 2.1 Å, which ranks 0.00 J/m² behind: electron barrier 0.77 eV, hole barrier 3.10 eV, dipole +0.67 eV and work of separation 0.29 J/m², with a bare work function of 4.44 eV for Cu₆Sn₅ and Cu–S nearest across (its joined cell's furthest atom, of Cu, moved 0.73 Å)", "in the same DFT with Cu₆Sn₅ ending in CuSn, Sn at 0.6 Å, Cu at 1.3 Å, Sn at 1.7 Å, which ranks 0.05 J/m² behind: electron barrier 1.14 eV, hole barrier 2.74 eV, dipole +0.39 eV and work of separation 0.21 J/m², with a bare work function of 4.52 eV for Cu₆Sn₅ and Cu–S nearest across (its joined cell's furthest atom, of Sn, moved 0.54 Å)", "another pair of endings ties with the first, in this ranking or in the potential's alone, so its values could have come first"], "bonding": "shortest distance across 2.35 Å (Cu–S, the film's atom first); contacts within 1.17 times their covalent radii and 0.7 Å of both atoms' shortest: Cu–S 3.3 per nm² at 2.35–2.71 Å", "structure": {"cell_A": [[11.049, 0.0, 0.0], [-5.525, 11.012, 0.0], [0.0, 0.0, 46.08]], "symbols": "S S Si Si S S S S Si Si S S S S Si Si S S S S Si Si S S S S Si Si S S S S Si Si S S S S Si Si S S S S Si Si S S S S Si Si S S S S Si Si S S S S Si Si S S S S Si Si S S S S Si Si S S S S Si Si S S S S Si Si S S S S Si Si S S Sn Cu Sn Cu Sn Cu Cu Sn Cu Sn Cu Sn Cu Sn Cu Sn Cu Cu Sn Cu Sn Cu Sn Cu Sn Cu Sn Cu Cu Sn Cu Sn Cu Sn Cu Sn Cu Sn Cu Cu Sn Cu Sn Cu Sn Cu Sn Cu Sn Cu Cu Sn Cu Sn Cu Sn Cu Sn Cu Sn Cu Cu Sn Cu Sn Cu Sn Cu Sn Cu Sn Cu Cu Sn Cu Sn Cu Sn Cu Sn Cu Sn Cu Cu Sn Cu Sn Cu Sn Cu Sn Cu Sn Cu Cu Sn Cu Sn Cu", "substrate_atoms": 96, "positions_from_the_learned_potential_A": [[-0.0, 2.63, 6.65], [2.76, 4.53, 7.88], [-1.38, 2.94, 8.24], [1.38, 2.94, 8.24], [2.76, 1.35, 8.58], [-0.0, 3.26, 9.84], [2.76, 5.27, 11.52], [2.76, 1.71, 12.67], [4.14, 0.15, 13.1], [1.38, 0.15, 13.1], [0.0, 4.09, 13.53], [0.0, 0.53, 14.68], [2.76, 2.45, 16.33], [-0.0, 4.39, 17.48], [1.38, 2.83, 17.91], [-1.38, 2.83, 17.91], [0.0, 1.26, 18.34], [2.76, 3.2, 19.51], [-0.02, 5.1, 21.04], [-0.04, 1.46, 21.95], [-4.17, 10.98, 22.56], [4.1, 0.17, 22.99], [2.76, 3.88, 23.13], [2.47, 0.62, 24.29], [-2.76, 8.14, 6.65], [-0.0, 10.03, 7.88], [-4.14, 8.45, 8.24], [-1.39, 8.45, 8.24], [-0.0, 6.86, 8.58], [-2.77, 8.77, 9.84], [-0.0, 10.78, 11.52], [-0.0, 7.22, 12.67], [1.38, 5.65, 13.1], [-1.38, 5.65, 13.1], [-2.76, 9.6, 13.53], [-2.76, 6.04, 14.68], [-0.0, 7.95, 16.33], [-2.76, 9.9, 17.48], [-1.38, 8.33, 17.91], [-4.14, 8.33, 17.91], [-2.76, 6.77, 18.34], [-0.0, 8.71, 19.5], [-2.54, 10.52, 21.28], [-2.75, 7.02, 22.34], [-1.51, 5.29, 22.55], [1.29, 5.35, 22.7], [-0.04, 9.82, 23.97], [-0.2, 5.4, 24.24], [5.52, 2.63, 6.65], [8.28, 4.53, 7.88], [4.14, 2.94, 8.24], [6.9, 2.94, 8.24], [8.28, 1.35, 8.58], [5.52, 3.26, 9.84], [8.29, 5.27, 11.52], [8.29, 1.71, 12.67], [9.67, 0.15, 13.1], [6.91, 0.15, 13.1], [5.52, 4.09, 13.53], [5.52, 0.53, 14.68], [8.29, 2.45, 16.33], [5.52, 4.39, 17.48], [6.91, 2.83, 17.91], [4.14, 2.83, 17.91], [5.52, 1.26, 18.34], [8.29, 3.2, 19.5], [5.35, 5.33, 21.16], [5.51, 1.68, 22.47], [6.9, 0.14, 23.01], [4.14, 10.94, 22.6], [8.06, 3.82, 22.96], [8.52, 0.51, 24.34], [2.76, 8.14, 6.65], [5.52, 10.03, 7.88], [1.38, 8.45, 8.24], [4.14, 8.45, 8.24], [5.52, 6.86, 8.58], [2.76, 8.77, 9.84], [5.52, 10.78, 11.52], [5.52, 7.22, 12.67], [6.91, 5.65, 13.1], [4.14, 5.65, 13.1], [2.76, 9.6, 13.53], [2.76, 6.04, 14.68], [5.52, 7.95, 16.33], [2.76, 9.9, 17.48], [4.14, 8.33, 17.91], [1.38, 8.33, 17.91], [2.76, 6.77, 18.34], [5.53, 8.74, 19.49], [2.5, 10.52, 21.3], [2.55, 7.09, 22.6], [4.03, 5.57, 22.81], [6.82, 5.54, 22.68], [5.53, 9.38, 23.01], [5.51, 5.85, 24.37], [7.0, 2.35, 39.43], [0.25, 3.75, 38.98], [4.57, 4.94, 39.08], [8.92, 3.75, 38.2], [2.42, 2.62, 38.08], [6.55, 3.95, 37.29], [-0.16, 2.54, 36.82], [5.31, 1.56, 36.86], [4.18, 3.94, 36.44], [2.82, 6.19, 35.89], [1.77, 3.73, 35.57], [6.28, 4.95, 34.76], [-0.54, 3.72, 34.52], [3.74, 2.52, 34.24], [8.21, 3.69, 33.47], [1.62, 4.89, 33.14], [5.81, 3.55, 32.56], [4.62, 1.24, 32.12], [4.62, 5.93, 32.11], [3.43, 3.55, 31.66], [2.09, 1.25, 31.09], [1.03, 3.67, 30.71], [5.46, 2.47, 29.97], [-1.3, 3.74, 29.76], [2.98, 5.01, 29.52], [7.43, 3.73, 28.76], [0.78, 2.54, 28.23], [5.01, 3.93, 27.82], [3.92, 6.21, 27.44], [3.82, 1.56, 27.34], [2.64, 3.97, 27.04], [6.8, 2.5, 26.44], [0.2, 4.05, 26.2], [1.48, 6.02, 39.43], [5.77, 7.42, 38.98], [-0.95, 8.61, 39.08], [3.39, 7.42, 38.2], [-3.1, 6.29, 38.08], [1.03, 7.62, 37.29], [5.37, 6.21, 36.82], [-0.22, 5.23, 36.86], [-1.35, 7.61, 36.44], [-2.7, 9.86, 35.89], [7.29, 7.4, 35.57], [0.75, 8.62, 34.76], [4.99, 7.39, 34.52], [-1.79, 6.19, 34.24], [2.69, 7.36, 33.47], [-3.91, 8.56, 33.14], [0.28, 7.22, 32.56], [-0.9, 4.91, 32.12], [-0.91, 9.6, 32.11], [-2.09, 7.22, 31.66], [7.62, 4.92, 31.12], [6.57, 7.37, 30.75], [-0.07, 6.15, 29.98], [4.24, 7.44, 29.79], [-2.52, 8.67, 29.51], [1.92, 7.5, 28.88], [6.37, 6.18, 28.36], [-0.48, 7.61, 27.79], [-1.7, 9.88, 27.39], [-1.78, 5.24, 27.43], [-2.87, 7.6, 27.04], [1.5, 6.33, 26.57], [5.74, 7.41, 26.14], [-4.04, 9.69, 39.43], [5.77, 0.08, 38.98], [10.09, 1.26, 39.08], [3.39, 0.08, 38.2], [2.42, 9.96, 38.08], [1.03, 0.28, 37.29], [-0.16, 9.88, 36.82], [5.31, 8.9, 36.86], [9.7, 0.27, 36.44], [8.35, 2.52, 35.89], [7.29, 0.06, 35.57], [0.75, 1.28, 34.76], [4.99, 0.05, 34.52], [3.74, 9.86, 34.24], [2.69, 0.02, 33.47], [7.14, 1.22, 33.14], [-5.24, 10.89, 32.56], [4.62, 8.58, 32.12], [-0.91, 2.26, 32.11], [3.43, 10.89, 31.66], [2.09, 8.64, 31.17], [6.56, 0.04, 30.71], [5.46, 9.85, 29.96], [4.22, 0.09, 29.76], [8.54, 1.27, 29.41], [1.91, 0.11, 28.7], [0.83, 9.9, 28.27], [10.54, 0.25, 27.73], [9.34, 2.59, 27.32], [3.79, 8.85, 27.34], [8.18, 0.23, 26.85], [-4.22, 9.75, 26.48], [5.66, 0.11, 26.06]], "relaxed_positions_A": [[-0.0, 2.63, 6.65], [2.76, 4.53, 7.88], [-1.38, 2.94, 8.24], [1.38, 2.94, 8.24], [2.76, 1.35, 8.58], [-0.0, 3.26, 9.84], [2.76, 5.27, 11.52], [2.76, 1.71, 12.67], [4.14, 0.15, 13.1], [1.38, 0.15, 13.1], [0.0, 4.09, 13.53], [0.0, 0.53, 14.68], [2.76, 2.45, 16.33], [0.0, 4.39, 17.48], [1.38, 2.83, 17.91], [-1.38, 2.83, 17.91], [0.0, 1.26, 18.34], [2.76, 3.2, 19.49], [-0.01, 5.12, 21.04], [-0.01, 1.45, 21.9], [-4.13, 11.01, 22.57], [4.13, 0.2, 23.0], [2.78, 3.9, 23.11], [2.5, 0.68, 24.27], [-2.76, 8.14, 6.65], [-0.0, 10.03, 7.88], [-4.14, 8.45, 8.24], [-1.39, 8.45, 8.24], [-0.0, 6.86, 8.58], [-2.77, 8.77, 9.84], [0.0, 10.78, 11.52], [0.0, 7.22, 12.67], [1.38, 5.65, 13.1], [-1.38, 5.65, 13.1], [-2.76, 9.6, 13.53], [-2.76, 6.04, 14.68], [0.0, 7.95, 16.33], [-2.76, 9.9, 17.48], [-1.38, 8.33, 17.91], [-4.14, 8.33, 17.91], [-2.76, 6.77, 18.34], [0.0, 8.71, 19.49], [-2.49, 10.53, 21.29], [-2.74, 7.03, 22.34], [-1.5, 5.3, 22.57], [1.29, 5.37, 22.72], [-0.0, 9.88, 24.01], [-0.2, 5.39, 24.26], [5.52, 2.63, 6.65], [8.28, 4.53, 7.88], [4.14, 2.94, 8.24], [6.9, 2.94, 8.24], [8.28, 1.35, 8.58], [5.52, 3.26, 9.84], [8.29, 5.27, 11.52], [8.29, 1.71, 12.67], [9.67, 0.15, 13.1], [6.91, 0.15, 13.1], [5.52, 4.09, 13.53], [5.52, 0.53, 14.68], [8.29, 2.45, 16.33], [5.52, 4.39, 17.48], [6.91, 2.83, 17.91], [4.14, 2.83, 17.91], [5.52, 1.26, 18.34], [8.29, 3.2, 19.49], [5.35, 5.37, 21.16], [5.55, 1.69, 22.43], [6.94, 0.17, 23.0], [4.16, 10.95, 22.57], [8.06, 3.83, 22.92], [8.58, 0.55, 24.3], [2.76, 8.14, 6.65], [5.52, 10.03, 7.88], [1.38, 8.45, 8.24], [4.14, 8.45, 8.24], [5.52, 6.86, 8.58], [2.76, 8.77, 9.84], [5.52, 10.78, 11.52], [5.52, 7.22, 12.67], [6.91, 5.65, 13.1], [4.14, 5.65, 13.1], [2.76, 9.6, 13.53], [2.76, 6.04, 14.68], [5.52, 7.95, 16.33], [2.76, 9.9, 17.48], [4.14, 8.33, 17.91], [1.38, 8.33, 17.91], [2.76, 6.77, 18.34], [5.52, 8.73, 19.48], [2.52, 10.52, 21.28], [2.55, 7.1, 22.58], [4.03, 5.6, 22.83], [6.82, 5.55, 22.69], [5.56, 9.41, 23.0], [5.52, 5.87, 24.38], [6.98, 2.34, 39.49], [0.23, 3.74, 39.04], [4.55, 4.93, 39.13], [8.89, 3.74, 38.26], [2.4, 2.61, 38.14], [6.53, 3.94, 37.34], [-0.18, 2.53, 36.88], [5.28, 1.55, 36.92], [4.15, 3.93, 36.49], [2.8, 6.18, 35.95], [1.75, 3.72, 35.62], [6.25, 4.94, 34.81], [-0.56, 3.71, 34.57], [3.71, 2.51, 34.29], [8.19, 3.68, 33.52], [1.59, 4.88, 33.2], [5.78, 3.54, 32.62], [4.6, 1.23, 32.17], [4.59, 5.92, 32.17], [3.41, 3.54, 31.72], [2.07, 1.21, 31.12], [1.0, 3.66, 30.76], [5.44, 2.48, 30.03], [-1.32, 3.73, 29.81], [2.93, 4.98, 29.53], [7.41, 3.73, 28.77], [0.78, 2.54, 28.26], [4.99, 3.92, 27.87], [3.93, 6.21, 27.49], [3.81, 1.57, 27.35], [2.62, 4.01, 27.05], [6.78, 2.54, 26.4], [0.2, 4.05, 26.23], [1.46, 6.01, 39.49], [5.75, 7.41, 39.04], [-0.98, 8.6, 39.13], [3.37, 7.41, 38.26], [-3.13, 6.28, 38.14], [1.0, 7.61, 37.34], [5.35, 6.2, 36.88], [-0.24, 5.22, 36.92], [-1.37, 7.6, 36.49], [-2.73, 9.85, 35.95], [7.27, 7.39, 35.62], [0.73, 8.61, 34.81], [4.96, 7.38, 34.57], [-1.81, 6.18, 34.29], [2.67, 7.35, 33.52], [-3.93, 8.55, 33.2], [0.26, 7.21, 32.62], [-0.93, 4.9, 32.17], [-0.93, 9.59, 32.17], [-2.11, 7.21, 31.72], [7.59, 4.88, 31.16], [6.54, 7.36, 30.81], [-0.1, 6.17, 30.03], [4.22, 7.44, 29.82], [-2.57, 8.63, 29.52], [1.91, 7.47, 28.89], [6.38, 6.2, 28.4], [-0.47, 7.57, 27.78], [-1.7, 9.87, 27.41], [-1.79, 5.23, 27.44], [-2.86, 7.6, 27.04], [1.56, 6.41, 26.5], [5.75, 7.4, 26.15], [-4.07, 9.68, 39.49], [5.75, 0.07, 39.04], [10.07, 1.26, 39.13], [3.37, 0.07, 38.26], [2.4, 9.95, 38.14], [1.0, 0.27, 37.34], [-0.18, 9.87, 36.88], [5.28, 8.89, 36.92], [9.68, 0.26, 36.49], [8.32, 2.51, 35.95], [7.27, 0.05, 35.62], [0.73, 1.27, 34.81], [4.96, 0.04, 34.57], [3.71, 9.85, 34.29], [2.67, 0.01, 33.52], [7.12, 1.21, 33.2], [-5.27, 10.88, 32.62], [4.6, 8.57, 32.17], [-0.93, 2.25, 32.17], [3.41, 10.88, 31.72], [2.07, 8.6, 31.2], [6.53, 0.03, 30.77], [5.44, 9.85, 30.02], [4.2, 0.07, 29.8], [8.49, 1.27, 29.46], [1.9, 0.11, 28.71], [0.81, 9.87, 28.33], [10.52, 0.24, 27.79], [9.34, 2.58, 27.34], [3.79, 8.86, 27.3], [8.14, 0.27, 26.96], [-4.21, 9.75, 26.46], [5.67, 0.1, 26.12]], "largest_force_eV_per_A": 0.014}, "run_times": ["structure search with the learned potential PET-MAD and D3 (195 atoms): 878 s on 16 vCPUs (AMD EPYC).", "r²SCAN+rVV10 potentials and edges of a bulk crystal in our DFT code (6 atoms): 4 s on 16 vCPUs (AMD EPYC).", "HSE06 band edges of a bulk crystal in our DFT code (6 atoms): 7 s on 16 vCPUs (AMD EPYC).", "r²SCAN+rVV10 relaxation of a slab in our DFT code, 7 runs (96 to 195 atoms): 80 to 720 s each on 16 vCPUs (AMD EPYC).", "r²SCAN+rVV10 single point of a slab in our DFT code, 3 runs (195 atoms): 408 to 648 s each on 60 vCPUs (Intel Xeon).", "r²SCAN+rVV10 single point of a slab in our DFT code, 4 runs (96 to 99 atoms): 146 to 460 s each on 16 vCPUs (AMD EPYC, Intel Xeon)."]}